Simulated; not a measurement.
{"material": "Fd-3m La₂Hf₂O₇(110) on R3m GeTe(11-20)", "family": "junctions of semiconductors and insulators", "design": {"substrate": "GeTe", "film": "La2Hf2O7", "fit": 1}, "method": "One abrupt interface between two stoichiometric slabs in vacuum, at 0 K, with the film strained to the substrate. Indices are on the axes of each space group's standard setting. Each crystal was relaxed beforehand in r²SCAN+rVV10 in VASP. The learned potential PET-MAD ranked its faces and endings, and with D3 chose the arrangement, and but for magnetic metals and some other magnets set the film's thinning and inner displacements and each slab's far face, which DFT holds as they are. r²SCAN+rVV10 in our DFT code (PAW, 480 eV, dipole correction) relaxed up to 6 Å on each side of the interface, and the same atoms of each slab alone, for up to three pairs of endings. The values are those of the pair with the highest work of separation less the cost of its two cuts, which is the potential's less what the bare slabs gain in DFT. Band edges are those of the unstrained bulk crystals in HSE06, plus any spin–orbit shift, lined up by the atoms' potentials in each slab's middle, and followed to the interface along any field there. The spin–orbit shifts of GeTe are HSE06's own, on that build. They're how far the whole zone's edges move, against the mean potential, when the coupling is turned on. The spin–orbit shifts of La₂Hf₂O₇ are from r²SCAN in VASP.", "check_against_measurements": {"summary": "The valence offsets were compared with published measurements on 103 pairs, whatever face was measured, and the conduction offsets on 40, many of them derived from measured gaps. They were 0.91 and 0.93 eV off (root mean square). Half of the valence offsets were within 0.38 eV, but 19 missed by over 1 eV, and the worst by 3.9 eV. Sorted afterwards, those with a face that is said to be made neutral by a partly filled plane, or with a warning of a field, did no better than predicting no change, and those with a gap of over 6 eV were about 1.2 eV off. The work and the dipole are unchecked. About a fifth of the library was added after this comparison: most of its magnets, ordered alloys and semimetals, every crystal of over 24 atoms, and those with Pr, Nd or a noble gas.", "properties": {"valence offset": {"bar": "missed, with a mean error in a change of 0.92 eV, against a bar of 0.35 and 1.76 for predicting no change", "least_change_taken_as_resolved": "0.95 eV"}, "conduction offset": {"bar": "missed, with a mean error in a change of 0.70 eV, against a bar of 0.35 and 1.42 for predicting no change", "least_change_taken_as_resolved": "0.95 eV"}}}, "known_limit": "Our DFT code often warns that a k-mesh, which is shifted off Γ, lacks the crystal's symmetry. For 107 bulk crystals with that warning, the HSE06 gaps were within 0.1 eV of VASP's. Its effect on the slabs is untested.", "warnings": ["Nothing tests how far the two crystals would react in time, or whether this interface could be grown. Other faces, endings or oxygen contents can give very different values."], "caution": "Some of these results are doubtful; see the notes after them.", "substrate": {"formula": "GeTe", "space_group": "R3m", "lattice_lengths_A": [4.177, 4.177, 10.751], "face": "(11-20)", "cells_in_the_ending": 1, "outer_planes_before_relaxing": "GeTe, GeTe at 2.1 Å", "on_the_relaxed_bare_face": "each element's outermost atom lies at a depth of 0.0 Å for Te and 0.2 Å for Ge", "hse06_gap_eV": 0.6, "r2scan_rvv10_gap_without_spin_orbit_coupling_eV": 0.55, "spin_orbit_coupling_included": true, "bare_ionisation_energy_eV": 4.65, "bare_electron_affinity_eV": 4.05}, "film": {"formula": "La2Hf2O7", "space_group": "Fd-3m", "lattice_lengths_A": [10.736, 10.736, 10.736], "face": "(110)", "cells_in_the_ending": 1, "outer_planes_before_relaxing": "O₂, LaHf at 0.3 Å, O₂ at 0.7 Å, La₂Hf₂O₆ at 2.2 Å (the cut goes through a plane of O₄, and leaves it partly filled, with O₂)", "on_the_relaxed_bare_face": "each element's outermost atom lies at a depth of 0.0 Å for O, 0.2 Å for La and 0.4 Å for Hf", "note": "The lattice lengths are the unstrained crystal's, and the bare levels the strained film's.", "hse06_gap_eV": 5.9, "r2scan_rvv10_gap_without_spin_orbit_coupling_eV": 4.76, "spin_orbit_coupling_included": true, "bare_ionisation_energy_eV": 6.55, "bare_electron_affinity_eV": 0.65}, "fit": "1 cell of La₂Hf₂O₇(110) on 3 of GeTe(11-20), with [1-10] along [1-102], in 77.8 Å² and 176 atoms; the film is strained by +0.1% and −4.7% in the plane and +2.1% along its normal", "values": {"valence_offset_eV": -3.21, "conduction_offset_eV": 2.09, "work_of_separation_J_per_m2": 0.53, "shortest_distance_across_A": 1.85, "interface_dipole_eV": -1.31, "alignment": "straddling (type I), with the lower conduction edge in GeTe and the higher valence edge in GeTe"}, "standard_errors": {}, "definitions": {"valence_offset_eV": "The film's valence edge less the substrate's.", "conduction_offset_eV": "The film's conduction edge less the substrate's.", "work_of_separation_J_per_m2": "The energy to part the interface into two relaxed slabs, with the film still strained.", "shortest_distance_across_A": "The shortest distance between an atom of the substrate and one of the film.", "interface_dipole_eV": "How far joining raises the film's levels against the substrate's, from where a common vacuum level puts them."}, "search": ["the learned potential PET-MAD, with D3's dispersion, relaxed 32 placings, and has a work of separation of 0.53 J/m² for this one", "GeTe ends, before relaxing and in one cell of its face, in GeTe, GeTe at 2.1 Å", "La₂Hf₂O₇ ends, before relaxing and in one cell of its face, in O₂, LaHf at 0.3 Å, O₂ at 0.7 Å, La₂Hf₂O₆ at 2.2 Å (the cut goes through a plane of O₄, and leaves it partly filled, with O₂)"], "other_endings": [], "bonding": "shortest distance across 1.85 Å (O–Ge, the film's atom first); contacts within 1.17 times their covalent radii and 0.7 Å of both atoms' shortest: O–Ge 1.3 per nm² at 1.85 Å, Hf–Te 1.3 per nm² at 2.96 Å, La–Ge 1.3 per nm² at 3.37 Å", "structure": {"cell_A": [[4.6, 6.002, 0.0], [-8.358, 6.002, 0.0], [0.0, 0.0, 56.0]], "symbols": "Ge Te Ge Te Ge Te Ge Te Ge Te Ge Te Ge Te Ge Te Ge Te Ge Te Ge Te Ge Te Ge Te Ge Te Ge Te Ge Te Ge Te Ge Te Ge Te Ge Te Ge Te Ge Te Ge Te Ge Te Ge Te Ge Te Ge Te Ge Te Ge Te Ge Te Ge Te Ge Te Ge Te O O La Hf O O La La Hf Hf O O O O O O O O O O La La Hf Hf O O O O La La Hf Hf O O O O O O O O O O La La Hf Hf O O O O La La Hf Hf O O O O O O O O O O La La Hf Hf O O O O La La Hf Hf O O O O O O O O O O La La Hf Hf O O O O La La Hf Hf O O O O O O O O La Hf O O", "substrate_atoms": 66, "positions_from_the_learned_potential_A": [[-4.34, 6.07, 6.79], [0.07, 8.76, 6.52], [-1.96, 8.94, 8.4], [-6.56, 5.78, 8.6], [-4.13, 6.08, 10.87], [0.1, 8.8, 10.79], [-1.76, 8.99, 12.85], [-6.51, 5.79, 12.85], [-4.06, 5.99, 14.94], [0.11, 8.8, 14.94], [-1.76, 8.99, 17.03], [-6.51, 5.79, 17.03], [-4.06, 5.99, 19.12], [0.11, 8.8, 19.12], [-1.76, 8.99, 21.21], [-6.51, 5.79, 21.21], [-4.15, 6.08, 23.2], [0.16, 8.8, 23.26], [-1.77, 8.97, 25.52], [-6.61, 5.8, 25.33], [-4.18, 6.11, 27.75], [0.16, 8.82, 27.57], [4.3, 6.07, 6.79], [-4.25, 8.76, 6.52], [2.08, 2.94, 8.4], [2.08, 5.78, 8.6], [-0.09, 0.08, 10.87], [-4.22, 8.8, 10.79], [2.28, 2.99, 12.85], [2.13, 5.79, 12.85], [4.58, 5.99, 14.94], [-4.21, 8.8, 14.94], [2.28, 2.99, 17.03], [2.13, 5.79, 17.03], [4.58, 5.99, 19.12], [-4.21, 8.8, 19.12], [2.28, 2.99, 21.21], [2.13, 5.79, 21.21], [4.52, 6.03, 23.22], [-4.23, 8.79, 23.28], [1.92, 2.87, 25.53], [2.05, 5.77, 25.47], [4.29, 5.99, 27.1], [-4.25, 8.82, 27.17], [-0.02, 6.07, 6.79], [-0.21, 2.76, 6.52], [-2.24, 2.94, 8.4], [-2.24, 5.78, 8.6], [0.19, 6.08, 10.87], [-0.18, 2.79, 10.79], [-2.04, 2.99, 12.85], [-2.19, 5.79, 12.85], [0.26, 5.99, 14.94], [-0.17, 2.79, 14.94], [-2.04, 2.99, 17.03], [-2.19, 5.79, 17.03], [0.26, 5.99, 19.12], [-0.17, 2.79, 19.12], [-2.04, 2.99, 21.21], [-2.19, 5.79, 21.21], [0.16, 6.06, 23.17], [-0.17, 2.78, 23.24], [-2.19, 2.99, 25.76], [-2.07, 5.81, 25.76], [0.12, 6.05, 27.45], [-0.13, 2.69, 27.61], [-2.18, 9.04, 49.47], [-4.2, 6.36, 49.48], [-6.69, 5.6, 49.28], [-4.09, 8.37, 49.12], [-6.18, 8.07, 48.88], [-4.42, 10.43, 48.94], [-3.28, 5.4, 47.47], [-0.92, 8.44, 47.53], [1.04, 2.51, 47.27], [3.22, 5.37, 47.29], [-5.7, 4.87, 47.43], [-1.19, 6.23, 47.34], [1.38, 4.49, 47.37], [0.1, 0.73, 47.69], [-3.57, 8.0, 47.28], [-3.19, 3.02, 47.34], [-6.2, 7.97, 45.75], [-0.36, 2.96, 45.81], [2.35, 6.46, 45.78], [-4.25, 10.48, 45.79], [-0.08, 5.5, 45.51], [-6.4, 5.38, 45.34], [-4.17, 8.44, 45.36], [-2.38, 2.49, 45.51], [-2.24, 8.96, 45.03], [0.27, 8.0, 45.03], [-2.44, 4.47, 45.05], [-4.16, 6.45, 45.06], [3.2, 5.47, 43.48], [0.9, 2.47, 43.48], [-0.98, 8.47, 43.48], [-3.28, 5.47, 43.48], [1.0, 4.75, 43.48], [-7.56, 6.19, 43.48], [-5.11, 4.47, 43.48], [-1.45, 6.47, 43.49], [-1.68, 2.0, 43.48], [-4.89, 8.94, 43.48], [0.27, 8.0, 41.89], [-2.23, 8.94, 41.89], [-4.13, 6.46, 41.88], [-2.43, 4.48, 41.88], [-6.52, 5.47, 41.55], [-0.04, 5.47, 41.54], [-2.34, 2.47, 41.54], [-4.22, 8.47, 41.55], [-0.35, 2.94, 41.2], [-6.21, 8.0, 41.2], [-4.31, 10.48, 41.21], [2.35, 6.46, 41.21], [-3.28, 5.47, 39.61], [-0.98, 8.47, 39.61], [0.9, 2.47, 39.61], [3.2, 5.47, 39.61], [-5.48, 4.75, 39.61], [-1.08, 6.19, 39.61], [1.37, 4.47, 39.61], [-7.93, 6.47, 39.61], [-3.55, 8.0, 39.61], [-3.01, 2.94, 39.61], [-6.21, 8.0, 38.02], [-0.35, 2.94, 38.02], [2.35, 6.46, 38.01], [-4.31, 10.48, 38.01], [-0.04, 5.47, 37.67], [-6.52, 5.47, 37.67], [-4.22, 8.47, 37.67], [-2.34, 2.47, 37.67], [-2.23, 8.94, 37.33], [0.27, 8.0, 37.33], [-2.43, 4.48, 37.33], [-4.13, 6.46, 37.33], [3.16, 5.51, 35.76], [0.81, 2.48, 35.72], [-0.95, 8.45, 35.75], [-3.25, 5.46, 35.75], [0.98, 4.76, 35.71], [-7.56, 6.18, 35.71], [-5.1, 4.47, 35.75], [-1.46, 6.47, 35.76], [-1.68, 2.02, 35.73], [-4.89, 8.96, 35.72], [0.28, 8.01, 34.18], [-2.25, 8.95, 34.2], [-4.14, 6.46, 34.17], [-2.42, 4.49, 34.15], [-6.38, 5.36, 33.88], [-0.09, 5.51, 33.69], [-2.39, 2.51, 33.69], [-4.17, 8.45, 33.86], [-0.36, 2.94, 33.43], [-6.22, 7.94, 33.46], [-4.24, 10.51, 33.41], [2.3, 6.46, 33.49], [-3.26, 5.43, 31.82], [-0.9, 8.49, 31.61], [1.02, 2.49, 31.94], [3.15, 5.41, 31.98], [-5.66, 4.93, 31.74], [-1.16, 6.27, 31.86], [1.35, 4.47, 31.84], [-0.05, 0.81, 31.47], [-3.58, 7.97, 31.93], [-3.17, 3.05, 31.88], [-6.1, 7.88, 30.44], [-4.5, 10.45, 30.35], [-6.97, 5.55, 29.89], [-4.13, 8.47, 30.09], [-2.22, 9.18, 29.85], [-3.74, 6.42, 29.52]], "relaxed_positions_A": [[-4.34, 6.07, 6.79], [0.07, 8.76, 6.52], [-1.96, 8.94, 8.4], [-6.56, 5.78, 8.6], [-4.13, 6.08, 10.87], [0.1, 8.8, 10.79], [-1.76, 8.99, 12.85], [-6.51, 5.79, 12.85], [-4.06, 5.99, 14.94], [0.11, 8.8, 14.94], [-1.76, 8.99, 17.03], [-6.51, 5.79, 17.03], [-4.06, 5.99, 19.12], [0.11, 8.8, 19.12], [-1.76, 8.99, 21.21], [-6.51, 5.79, 21.21], [-4.08, 6.08, 23.26], [0.14, 8.8, 23.26], [-1.85, 8.98, 25.47], [-6.65, 5.81, 25.33], [-4.19, 6.13, 27.76], [0.12, 8.8, 27.46], [4.3, 6.07, 6.79], [-4.25, 8.76, 6.52], [2.08, 2.94, 8.4], [2.08, 5.78, 8.6], [-0.09, 0.08, 10.87], [-4.22, 8.8, 10.79], [2.28, 2.99, 12.85], [2.13, 5.79, 12.85], [4.58, 5.99, 14.94], [-4.21, 8.8, 14.94], [2.28, 2.99, 17.03], [2.13, 5.79, 17.03], [4.58, 5.99, 19.12], [-4.21, 8.8, 19.12], [2.28, 2.99, 21.21], [2.13, 5.79, 21.21], [4.51, 6.06, 23.2], [-4.24, 8.78, 23.29], [1.92, 2.91, 25.48], [2.06, 5.8, 25.38], [4.26, 6.07, 27.1], [-4.29, 8.81, 27.17], [-0.02, 6.07, 6.79], [-0.21, 2.76, 6.52], [-2.24, 2.94, 8.4], [-2.24, 5.78, 8.6], [0.19, 6.08, 10.87], [-0.18, 2.79, 10.79], [-2.04, 2.99, 12.85], [-2.19, 5.79, 12.85], [0.26, 5.99, 14.94], [-0.17, 2.79, 14.94], [-2.04, 2.99, 17.03], [-2.19, 5.79, 17.03], [0.26, 5.99, 19.12], [-0.17, 2.79, 19.12], [-2.04, 2.99, 21.21], [-2.19, 5.79, 21.21], [0.17, 6.08, 23.16], [-0.21, 2.8, 23.26], [-2.24, 2.99, 25.65], [-2.15, 5.81, 25.64], [0.08, 6.1, 27.32], [-0.21, 2.73, 27.53], [-2.16, 9.05, 49.5], [-4.19, 6.37, 49.51], [-6.68, 5.6, 49.31], [-4.08, 8.37, 49.15], [-6.17, 8.07, 48.92], [-4.41, 10.44, 48.97], [-3.27, 5.41, 47.5], [-0.91, 8.45, 47.56], [1.05, 2.52, 47.3], [3.23, 5.37, 47.32], [-5.69, 4.88, 47.46], [-1.18, 6.24, 47.37], [1.4, 4.5, 47.4], [0.11, 0.74, 47.72], [-3.56, 8.0, 47.31], [-3.18, 3.03, 47.37], [-6.19, 7.98, 45.79], [-0.35, 2.96, 45.84], [2.36, 6.46, 45.81], [-4.24, 10.49, 45.82], [-0.07, 5.51, 45.54], [-6.39, 5.39, 45.37], [-4.15, 8.45, 45.39], [-2.37, 2.5, 45.54], [-2.23, 8.97, 45.06], [0.28, 8.01, 45.06], [-2.43, 4.47, 45.08], [-4.15, 6.46, 45.09], [3.21, 5.48, 43.51], [0.91, 2.48, 43.51], [-0.97, 8.48, 43.51], [-3.27, 5.47, 43.51], [1.02, 4.75, 43.51], [-7.55, 6.2, 43.51], [-5.09, 4.48, 43.51], [-1.44, 6.47, 43.52], [-1.66, 2.0, 43.51], [-4.87, 8.95, 43.51], [0.28, 8.01, 41.92], [-2.22, 8.94, 41.92], [-4.12, 6.47, 41.91], [-2.42, 4.48, 41.91], [-6.51, 5.48, 41.58], [-0.03, 5.48, 41.57], [-2.33, 2.47, 41.57], [-4.21, 8.48, 41.58], [-0.34, 2.95, 41.23], [-6.2, 8.01, 41.23], [-4.3, 10.48, 41.24], [2.36, 6.47, 41.24], [-3.27, 5.48, 39.64], [-0.97, 8.48, 39.64], [0.91, 2.47, 39.64], [3.21, 5.47, 39.64], [-5.46, 4.75, 39.64], [-1.07, 6.2, 39.64], [1.38, 4.48, 39.64], [-7.92, 6.47, 39.64], [-3.54, 8.01, 39.64], [-3.0, 2.95, 39.64], [-6.2, 8.01, 38.05], [-0.34, 2.94, 38.05], [2.36, 6.47, 38.04], [-4.3, 10.49, 38.04], [-0.03, 5.48, 37.7], [-6.51, 5.48, 37.7], [-4.21, 8.48, 37.7], [-2.33, 2.47, 37.7], [-2.22, 8.95, 37.36], [0.28, 8.01, 37.36], [-2.42, 4.48, 37.36], [-4.12, 6.47, 37.36], [3.18, 5.52, 35.78], [0.83, 2.49, 35.75], [-0.94, 8.45, 35.78], [-3.24, 5.46, 35.78], [0.99, 4.76, 35.74], [-7.55, 6.19, 35.74], [-5.09, 4.47, 35.77], [-1.46, 6.48, 35.79], [-1.67, 2.02, 35.76], [-4.87, 8.96, 35.75], [0.3, 8.0, 34.23], [-2.21, 8.95, 34.19], [-4.12, 6.46, 34.19], [-2.4, 4.48, 34.18], [-6.37, 5.39, 33.9], [-0.07, 5.5, 33.72], [-2.37, 2.51, 33.72], [-4.15, 8.45, 33.88], [-0.34, 2.94, 33.46], [-6.2, 7.95, 33.48], [-4.23, 10.5, 33.42], [2.32, 6.45, 33.52], [-3.24, 5.42, 31.81], [-0.93, 8.49, 31.74], [1.04, 2.49, 31.97], [3.16, 5.41, 32.0], [-5.64, 4.95, 31.76], [-1.15, 6.26, 31.89], [1.38, 4.47, 31.87], [-0.02, 0.8, 31.51], [-3.56, 7.96, 31.95], [-3.17, 3.04, 31.91], [-6.07, 7.89, 30.47], [-4.47, 10.46, 30.37], [-6.93, 5.55, 29.92], [-4.1, 8.48, 30.11], [-2.19, 9.18, 29.89], [-3.74, 6.42, 29.52]], "largest_force_eV_per_A": 0.024}, "notes_on_the_results": {"warnings": ["La₂Hf₂O₇'s bare levels, and so the dipole, are those of its partly filled plane, and may be far from a real surface's. So may the line-up, where the crystals hardly bond.", "The comparison with measurements had no search of the whole zone, and took every spin–orbit shift from r²SCAN, so it doesn't test how the edges of GeTe are found here."]}, "run_times": ["structure search with the learned potential PET-MAD and D3 (176 atoms): 381 s on 16 vCPUs (AMD EPYC).", "r²SCAN+rVV10 potentials and edges of a bulk crystal in our DFT code, 2 runs (2 to 22 atoms): 9 to 11 s each on 16 vCPUs (AMD EPYC).", "HSE06 band edges of a bulk crystal in our DFT code (2 atoms): 11 s on 16 vCPUs (AMD EPYC).", "HSE06 band edges of a bulk crystal in our DFT code (22 atoms): 20 s on 60 vCPUs (AMD EPYC).", "r²SCAN+rVV10 relaxation of a slab in our DFT code, 3 runs (66 to 176 atoms): 57 to 1,095 s each on 16 vCPUs (AMD EPYC).", "r²SCAN+rVV10 single point of a slab in our DFT code, 3 runs (66 to 176 atoms): 64 to 465 s each on 16 vCPUs (AMD EPYC, Intel Xeon).", "HSE06 band edges of GeTe, at listed points and over the zone, in our DFT code (2 atoms): 11 s on 16 vCPUs (AMD EPYC).", "HSE06 band edges of GeTe over the zone, without and with spin–orbit coupling, each started from r²SCAN, in our DFT code (2 atoms): 110 s on 16 vCPUs (Intel Xeon).", "HSE06 band edges of La₂Hf₂O₇, at listed points and over the zone, in our DFT code (22 atoms): 41 s on 16 vCPUs (AMD EPYC)."]}